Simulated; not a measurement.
{"formula": "Hf2Ir3Al9", "space_group": "Cmcm", "property": "Bader charges", "method": {"name": "r²SCAN, with Bader's analysis of the density", "program": "our DFT code", "known_error": "In our tests on over 100 crystals, our DFT code's and VASP's mean charges of an element differed by 0.01 e in the median, and by about 0.3 e at most, in perchlorates, where our DFT code's match a calculation with all the electrons."}, "notes": ["Sites are numbered by element in the order of the structure's list, and are given only where an element's atoms differ by 0.05 e or more.", "A Bader charge is not an oxidation state: in a salt it's usually smaller, and in an alloy it also counts how the atoms share the space.", "Our own script averages the atoms' charges, and gives any maximum of the density on a bond between two like atoms of a non-metal or metalloid to those atoms.", "Electrons between the atoms, as in an electride, count as an atom's unless the density has a maximum there.", "The values leave out spin–orbit coupling."], "structure": {"cell": {"a": 12.841, "b": 7.449, "c": 9.137}, "sites": [["Hf", "8g", 0.1605, 0.1671, 0.25], ["Ir", "4a", 0, 0, 0], ["Ir", "8e", 0.3267, 0, 0], ["Al", "4c", 0, 0.8746, 0.25], ["Al", "8f", 0, 0.332, 0.057], ["Al", "8g", 0.1072, 0.5537, 0.25], ["Al", "16h", 0.1682, 0.1667, 0.577]], "relaxed_in": "r²SCAN", "starting_structure": "a guess, made by putting other elements into another crystal's structure, and relaxing or resizing it with learned potentials"}, "values": {"mean_charges_e": {"Hf": 1.39, "Ir": -5.39, "Al": 1.49}, "charges_of_unlike_sites_e": {"Ir1": -5.46, "Ir2": -5.35, "Al1": 1.18, "Al2": 1.67, "Al3": 1.23, "Al4": 1.6}, "mean_basin_volumes_Å3": {"Hf": 15.7, "Ir": 37.4, "Al": 8.3}}, "ground_state": {"method": "r²SCAN", "program": "our DFT code", "energy_above_hull_meV_per_atom": 0, "magnetic_order": "none"}, "run_times": {"this_property": ["Our DFT code, r²SCAN single point with Bader charges (28 atoms, 240 k-points): 33 s on 16 vCPUs (AMD EPYC)."]}}